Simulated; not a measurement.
{"formula": "PbHg4F10", "space_group": "I4/m", "property": "orbital make-up of the electronic states", "method": {"name": "r²SCAN, with Löwdin's projections of the states", "program": "our DFT code", "known_error": "In our tests on 61 crystals, our DFT code and VASP agreed within 0.05 eV on a centre and 1 point on a share nine times in ten, but another choice of orbitals often changes a share by 10 to 60% of itself, and typically moves a centre by 0.1 eV, or by 0.3 for an early metal's d and 0.7 for a metal's p."}, "notes": ["Our DFT code projects the states on free atoms' orbitals, made orthogonal by Löwdin's method, and our own script averages over energy, so counts and shares are approximate.", "A shell's centre is the mean energy of the middle 80% of its filled states, over all its element's atoms, and its marks are the means around their 10% and 90% points. Its count includes its share of the bonds, so a formally empty shell has one too.", "What a shell has below the lowest energy that is counted, as in the 2s bands of N, O and F, is left out, so its count can be short.", "Energies are from the valence-band top, and states are counted down to −12 eV, or −17 for Pb 6s and Hg 5d. A shell may have gaps between its marks, so its centre is a mean and needn't be a level. Weight in a distant band can pull a mark far out, and the centre too.", "The shares of the highest filled and the lowest empty state are means over any states that are degenerate with them. Those within 0.3 eV can differ, since a flatter band nearby can outweigh that state.", "These states are calculated without spin–orbit coupling, which would split Hg 5d and Pb 6p.", "The remaining notes are on the crystal's structure and ground state.", "Without spin–orbit coupling, the gap in r²SCAN of a halide of Tl or Pb is typically about 10% too narrow."], "caution": "Some of these results are doubtful; see the notes after them.", "values": {"filled_shells": {"Pb 6s": {"electrons_per_atom": 1.9, "centre_eV": -4.13, "lower_mark_eV": -6.7, "upper_mark_eV": -0.1}, "Pb 6p": {"electrons_per_atom": 0.7, "centre_eV": -3.41, "lower_mark_eV": -5.4, "upper_mark_eV": -2.1}, "Hg 5d": {"electrons_per_atom": 9.9, "centre_eV": -4.2, "lower_mark_eV": -5.5, "upper_mark_eV": -1.6}, "F 2p": {"electrons_per_atom": 5.7, "centre_eV": -2.95, "lower_mark_eV": -5.3, "upper_mark_eV": -1.2}}, "shares_within_0.3_eV_of_the_valence_band_top_percent": {"F 2p": 60, "Pb 6s": 36, "Hg 5d": 2, "the rest": 3}, "shares_within_0.3_eV_of_the_conduction_band_bottom_percent": {"F 2p": 22, "Pb 6s": 8, "Pb 6p": 2, "the rest": 68}, "shares_of_the_highest_filled_state_percent": {"F 2p": 61, "Pb 6s": 37, "Hg 5d": 1, "the rest": 1}, "shares_of_the_lowest_empty_state_percent": {"F 2p": 23, "Pb 6s": 13, "the rest": 64}}, "structure": {"cell": {"a": 8.876, "c": 5.615}, "sites": [["Pb", "2a", 0, 0, 0], ["Hg", "8h", 0.1974, 0.401, 0], ["F", "4d", 0, 0.5, 0.25], ["F", "16i", 0.1017, 0.2058, 0.2561]], "relaxed_in": "r²SCAN", "starting_structure": "a guess, made by putting other elements into another crystal's structure, and relaxing or resizing it with learned potentials"}, "ground_state": {"method": "r²SCAN", "program": "our DFT code", "energy_above_hull_meV_per_atom": 0, "magnetic_order": "none"}, "notes_on_the_results": {"notes": ["The rest of the states lies in shells that aren't named, such as most elements' outer s, or in no orbital, as between the atoms. At the conduction-band bottom it is so large that the named shells are a poor description. Most metals' empty p shells aren't projected on, so their neighbours' counts and shares take in part of that weight."]}, "run_times": {"this_property": ["Our DFT code, r²SCAN single point with density of states (15 atoms, 6×6×6 k-mesh, 12×12×12 k-mesh for the density of states): 56 s on 16 vCPUs (Intel Xeon)."]}}